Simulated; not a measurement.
{"material": "F-43m CdSe(110) on Ia-3 Lu₂O₃(110)", "family": "junctions of semiconductors and insulators", "design": {"substrate": "Lu2O3", "film": "CdSe F-43m", "fit": 1}, "method": "One abrupt interface between two stoichiometric slabs in vacuum, at 0 K, with the film strained to the substrate. Indices are on the axes of each space group's standard setting. Each crystal was relaxed beforehand in r²SCAN+rVV10 in VASP. The learned potential PET-MAD ranked its faces and endings, and with D3 chose the arrangement, and but for magnetic metals and some other magnets set the film's thinning and inner displacements and each slab's far face, which DFT holds as they are. r²SCAN+rVV10 in our DFT code (PAW, 480 eV, dipole correction) relaxed up to 6 Å on each side of the interface, and the same atoms of each slab alone, for up to three pairs of endings. The values are those of the pair with the highest work of separation less the cost of its two cuts, which is the potential's less what the bare slabs gain in DFT. Band edges are those of the unstrained bulk crystals in HSE06, plus any spin–orbit shift from r²SCAN in VASP, lined up by the atoms' potentials in each slab's middle, and followed to the interface along any field there.", "check_against_measurements": {"summary": "The valence offsets were compared with published measurements on 103 pairs, whatever face was measured, and the conduction offsets on 40, many of them derived from measured gaps. They were 0.91 and 0.93 eV off (root mean square). Half of the valence offsets were within 0.38 eV, but 19 missed by over 1 eV, and the worst by 3.9 eV. Sorted afterwards, those with a face that is said to be made neutral by a partly filled plane, or with a warning of a field, did no better than predicting no change, and those with a gap of over 6 eV were about 1.2 eV off. The work and the dipole are unchecked. About a fifth of the library was added after this comparison: most of its magnets, ordered alloys and semimetals, every crystal of over 24 atoms, and those with Pr, Nd or a noble gas.", "properties": {"valence offset": {"bar": "missed, with a mean error in a change of 0.92 eV, against a bar of 0.35 and 1.76 for predicting no change", "least_change_taken_as_resolved": "0.95 eV"}, "conduction offset": {"bar": "missed, with a mean error in a change of 0.70 eV, against a bar of 0.35 and 1.42 for predicting no change", "least_change_taken_as_resolved": "0.95 eV"}}}, "warnings": ["The 4f electrons of Lu are held in the core, as for a trivalent atom, by pslibrary's PAW files with an added f projector that was set by agreement with VASP.", "Only those faces of Lu₂O₃ that have small cells were tried, so it may have one of lower energy.", "Nothing tests how far the two crystals would react in time, or whether this interface could be grown. Other faces, endings or oxygen contents can give very different values."], "caution": "Some of these results are doubtful; see the notes after them.", "substrate": {"formula": "Lu2O3", "space_group": "Ia-3", "face": "(110)", "cells_in_the_ending": 1, "outer_planes_before_relaxing": "Lu₃O₃, LuO₃ at 0.4 Å, LuO₃ at 1.8 Å, Lu₃O₂ at 2.2 Å", "on_the_relaxed_bare_face": "each element's outermost atom lies at a depth of 0.0 Å for O and 0.1 Å for Lu", "hse06_gap_eV": 5.72, "r2scan_rvv10_gap_without_spin_orbit_coupling_eV": 4.64, "spin_orbit_coupling_included": true, "bare_ionisation_energy_eV": 6.01, "bare_electron_affinity_eV": 0.29}, "film": {"formula": "CdSe", "space_group": "F-43m", "face": "(110)", "cells_in_the_ending": 1, "outer_planes_before_relaxing": "CdSe, CdSe at 2.2 Å", "on_the_relaxed_bare_face": "each element's outermost atom lies at a depth of 0.0 Å for Se and 0.8 Å for Cd", "note": "The lattice lengths are the unstrained crystal's, and the bare levels the strained film's.", "hse06_gap_eV": 1.39, "r2scan_rvv10_gap_without_spin_orbit_coupling_eV": 1.01, "spin_orbit_coupling_included": true, "bare_ionisation_energy_eV": 6.14, "bare_electron_affinity_eV": 4.75}, "fit": "6 cells of CdSe(110) on 2 of Lu₂O₃(110), with [1-1-1] along [001], in 148.3 Å² and 332 atoms; the film is strained by −3.3% and −3.3% in the plane and +3.4% along its normal", "values": {"valence_offset_eV": 1.66, "conduction_offset_eV": -2.66, "work_of_separation_J_per_m2": 0.71, "shortest_distance_across_A": 2.21, "interface_dipole_eV": 1.8, "alignment": "straddling (type I), with the lower conduction edge in CdSe and the higher valence edge in CdSe"}, "standard_errors": {}, "definitions": {"valence_offset_eV": "The film's valence edge less the substrate's.", "conduction_offset_eV": "The film's conduction edge less the substrate's.", "work_of_separation_J_per_m2": "The energy to part the interface into two relaxed slabs, with the film still strained.", "shortest_distance_across_A": "The shortest distance between an atom of the substrate and one of the film.", "interface_dipole_eV": "How far joining raises the film's levels against the substrate's, from where a common vacuum level puts them."}, "search": ["the learned potential PET-MAD, with D3's dispersion, relaxed 64 placings of 2 pairs of endings, and has a work of separation of 0.76 J/m² for this one", "Lu₂O₃ ends, before relaxing and in one cell of its face, in Lu₃O₃, LuO₃ at 0.4 Å, LuO₃ at 1.8 Å, Lu₃O₂ at 2.2 Å", "CdSe ends, before relaxing and in one cell of its face, in CdSe, CdSe at 2.2 Å"], "other_endings": ["in the same DFT with Lu₂O₃ ending in LuO₃, Lu₃O₂ at 0.4 Å, O at 0.6 Å, Lu₃O₃ at 2.0 Å, which ranks 0.09 J/m² behind: valence offset +1.43 eV, conduction offset −2.90 eV, dipole +1.35 eV and work of separation 0.63 J/m², with a bare ionisation energy of 6.21 eV for Lu₂O₃ and Cd–O nearest across (its joined cell's furthest atom, of Cd, moved 1.14 Å)"], "bonding": "shortest distance across 2.21 Å (Cd–O, the film's atom first); contacts within 1.17 times their covalent radii and 0.7 Å of both atoms' shortest: Cd–O 3.4 per nm² at 2.21–2.38 Å, Se–Lu 5.4 per nm² at 2.83–3.41 Å, Cd–Lu 0.7 per nm² at 3.49 Å", "structure": {"cell_A": [[5.912, 8.36, 0.0], [-11.824, 8.36, 0.0], [0.0, 0.0, 56.0]], "symbols": "O Lu O O Lu Lu O O Lu O Lu O O O Lu Lu O O O Lu O Lu O O Lu Lu O O Lu O Lu O O O Lu Lu O O O Lu O Lu O O Lu Lu O O Lu O Lu O O O Lu Lu O O O Lu O Lu O O Lu Lu O O Lu O Lu O O O Lu Lu O O O Lu O Lu O O Lu Lu O O Lu O Lu O O O Lu Lu O O O Lu O Lu O O Lu Lu O O Lu O Lu O O O Lu Lu O O O Lu O Lu O O Lu Lu O O Lu O Lu O O O Lu Lu O O O Lu O Lu O O Lu Lu O O Lu O Lu O O O Lu Lu O O O Lu O Lu O O Lu Lu O O Lu O Lu O O O Lu Lu O O O Lu O Lu O O Lu Lu O O Lu O Lu O O O Lu Lu O O O Lu Cd Se Cd Se Cd Se Cd Se Cd Se Cd Se Cd Se Cd Se Cd Se Cd Se Cd Se Cd Se Cd Se Cd Se Cd Se Cd Se Cd Se Cd Se Cd Se Cd Se Cd Se Cd Se Cd Se Cd Se Cd Se Cd Se Cd Se Cd Se Cd Se Cd Se Cd Se Cd Se Cd Se Cd Se Cd Se Cd Se Cd Se Cd Se Cd Se Cd Se Cd Se Cd Se Cd Se Cd Se Cd Se Cd Se Cd Se Cd Se Cd Se Cd Se Cd Se Cd Se Cd Se Cd Se Cd Se Cd Se Cd Se Cd Se Cd Se Cd Se Cd Se Cd Se Cd Se Cd Se Cd Se Cd Se", "substrate_atoms": 200, "positions_from_the_learned_potential_A": [[0.83, 4.13, 7.19], [-7.64, 8.57, 7.42], [-8.11, 10.65, 7.27], [-5.39, 14.08, 7.41], [1.49, 2.15, 7.59], [4.46, 6.32, 7.63], [2.37, 6.75, 7.43], [-3.62, 10.23, 7.78], [-1.2, 4.03, 7.77], [-9.64, 8.37, 7.81], [1.67, 5.17, 8.86], [5.08, 7.59, 9.14], [-6.75, 9.13, 9.2], [-7.91, 13.41, 9.17], [-7.57, 11.25, 9.28], [-1.66, 7.02, 9.19], [-5.45, 11.64, 9.44], [2.0, 3.0, 9.47], [-0.44, 5.22, 9.43], [-4.6, 9.59, 9.54], [-0.72, 8.26, 10.79], [4.23, 6.41, 10.92], [1.97, 6.21, 10.87], [-0.43, 2.23, 11.06], [-4.42, 12.55, 11.14], [-7.4, 8.36, 11.15], [-5.46, 14.49, 11.21], [-7.89, 10.52, 11.37], [-10.14, 10.32, 11.36], [-5.19, 8.43, 11.48], [-1.28, 7.18, 12.72], [-5.46, 11.49, 12.8], [-7.9, 13.77, 12.81], [-0.45, 5.08, 12.88], [1.67, 5.5, 12.96], [-4.24, 9.68, 12.96], [1.98, 3.36, 13.04], [0.83, 7.59, 13.12], [-10.99, 9.13, 13.13], [-7.59, 11.63, 13.2], [3.79, 8.36, 14.45], [-4.63, 12.68, 14.53], [-2.25, 6.5, 14.54], [-8.16, 10.13, 14.69], [4.43, 6.27, 14.77], [1.48, 2.09, 14.77], [-0.7, 2.41, 14.86], [2.25, 6.04, 15.01], [1.67, 8.22, 15.01], [-6.74, 12.55, 15.09], [-4.24, 9.27, 16.34], [2.12, 3.41, 16.42], [-0.83, 4.95, 16.43], [-10.85, 9.18, 16.5], [-1.67, 7.04, 16.58], [-7.59, 11.22, 16.58], [0.45, 7.46, 16.66], [4.94, 7.13, 16.74], [-6.36, 9.41, 16.75], [1.28, 5.36, 16.82], [-6.62, 12.45, 18.07], [1.28, 2.23, 18.15], [-3.93, 10.41, 18.16], [2.51, 6.41, 18.31], [-7.39, 8.36, 18.39], [-1.48, 4.18, 18.39], [-8.42, 10.31, 18.48], [-1.98, 6.31, 18.63], [-7.19, 14.49, 18.63], [0.7, 4.27, 18.71], [-7.21, 11.34, 19.97], [0.45, 7.29, 20.04], [-10.87, 9.62, 20.07], [-6.35, 9.25, 20.13], [-4.23, 9.65, 20.18], [1.67, 5.48, 20.22], [4.95, 7.53, 20.32], [-5.08, 11.79, 20.34], [-8.04, 13.29, 20.37], [-1.66, 7.43, 20.46], [0.77, 4.24, 21.76], [-7.58, 8.5, 21.82], [-8.18, 10.71, 21.78], [-5.08, 14.35, 22.0], [1.47, 2.17, 22.1], [-7.38, 14.56, 22.1], [2.29, 6.55, 22.1], [-3.67, 10.23, 22.2], [-1.32, 4.05, 22.51], [-9.72, 8.44, 22.38], [1.7, 5.08, 23.61], [5.08, 7.59, 23.57], [-6.64, 9.18, 23.57], [-7.9, 13.38, 23.9], [-7.62, 11.2, 23.84], [-1.71, 7.06, 23.81], [-5.54, 11.69, 23.64], [2.0, 3.01, 23.96], [-0.37, 5.36, 24.1], [-4.69, 9.64, 23.94], [-2.13, 12.49, 7.19], [1.23, 8.57, 7.42], [0.76, 10.65, 7.27], [-2.43, 5.72, 7.41], [-1.47, 10.51, 7.59], [-4.41, 6.32, 7.63], [-6.49, 6.75, 7.43], [-0.66, 1.87, 7.78], [-4.16, 12.39, 7.77], [-0.77, 8.37, 7.81], [-7.2, 5.17, 8.86], [-3.79, 7.59, 9.14], [2.12, 9.13, 9.2], [-4.96, 5.05, 9.17], [1.3, 11.25, 9.28], [-4.62, 15.38, 9.19], [-2.5, 3.28, 9.44], [-0.96, 11.36, 9.47], [-3.39, 13.58, 9.43], [-1.64, 1.23, 9.54], [-9.59, 8.26, 10.79], [-4.64, 6.41, 10.92], [-6.9, 6.21, 10.87], [-3.39, 10.59, 11.06], [-1.47, 4.19, 11.14], [1.47, 8.36, 11.15], [-2.51, 6.13, 11.21], [0.98, 10.52, 11.37], [-1.27, 10.32, 11.36], [3.67, 8.43, 11.48], [-4.24, 15.54, 12.72], [-2.51, 3.13, 12.8], [-4.94, 5.41, 12.81], [-3.4, 13.44, 12.88], [-7.19, 5.5, 12.96], [-1.28, 1.32, 12.96], [-0.97, 11.72, 13.04], [-8.04, 7.59, 13.12], [-2.12, 9.13, 13.13], [-4.63, 3.27, 13.2], [-5.08, 8.36, 14.45], [-1.67, 4.32, 14.53], [-5.21, 14.86, 14.54], [0.7, 10.13, 14.69], [-4.43, 6.27, 14.77], [-1.48, 10.45, 14.77], [-3.66, 10.77, 14.86], [-6.62, 6.04, 15.01], [-7.19, 8.22, 15.01], [-3.79, 4.18, 15.09], [-1.28, 0.91, 16.34], [-0.83, 11.77, 16.42], [-3.79, 13.31, 16.43], [-1.98, 9.18, 16.5], [-4.63, 15.4, 16.58], [1.28, 11.22, 16.58], [-8.42, 7.46, 16.66], [-3.93, 7.13, 16.74], [2.51, 9.41, 16.75], [-7.59, 5.36, 16.82], [-3.66, 4.09, 18.07], [-1.67, 10.59, 18.15], [-0.97, 2.05, 18.16], [-6.36, 6.41, 18.31], [1.48, 8.36, 18.39], [-4.43, 12.54, 18.39], [0.45, 10.31, 18.48], [-4.94, 14.68, 18.63], [-4.24, 6.13, 18.63], [-2.25, 12.63, 18.71], [-4.23, 3.03, 19.99], [-8.43, 7.3, 20.05], [-1.96, 9.56, 20.07], [2.52, 9.27, 20.1], [-1.29, 1.35, 20.27], [-7.19, 5.5, 20.25], [-3.9, 7.54, 20.27], [-2.11, 3.45, 20.46], [-5.09, 4.98, 20.35], [-10.55, 7.49, 20.43], [-2.1, 12.58, 21.91], [1.34, 8.47, 21.77], [0.66, 10.65, 21.74], [-2.23, 5.97, 22.04], [-1.48, 10.41, 22.09], [-4.45, 6.36, 22.11], [-6.62, 6.59, 22.14], [-0.73, 1.89, 22.39], [-4.28, 12.37, 22.17], [-0.78, 8.34, 22.44], [-7.06, 5.08, 23.69], [-3.71, 7.76, 23.64], [2.32, 9.23, 23.46], [-4.94, 4.77, 23.35], [1.27, 11.12, 23.76], [-4.63, 15.52, 23.74], [-2.47, 3.19, 24.28], [-0.92, 11.08, 24.1], [-2.88, 14.53, 24.48], [4.24, 9.46, 24.11], [-1.45, 10.97, 48.03], [-5.82, 4.51, 48.81], [-6.22, 5.64, 46.5], [-8.71, 6.43, 46.27], [-1.32, 10.57, 44.07], [-5.79, 4.39, 44.17], [-6.24, 5.65, 41.89], [-8.73, 6.43, 41.89], [-1.31, 10.52, 39.66], [-5.78, 4.34, 39.66], [-6.24, 5.65, 37.42], [-8.73, 6.43, 37.42], [-1.31, 10.52, 35.19], [-5.78, 4.34, 35.19], [-6.24, 5.65, 32.96], [-8.73, 6.43, 32.95], [-1.37, 10.53, 30.75], [-5.62, 4.16, 30.91], [-6.21, 5.39, 28.75], [-8.68, 6.25, 28.63], [-1.23, 10.84, 26.34], [-5.65, 4.65, 26.36], [4.46, 6.79, 48.03], [0.09, 0.33, 48.81], [-0.31, 1.46, 46.5], [-2.8, 2.25, 46.27], [-7.24, 14.75, 44.07], [0.12, 0.21, 44.17], [-0.33, 1.47, 41.89], [-2.82, 2.25, 41.89], [-7.22, 14.7, 39.66], [-11.69, 8.52, 39.66], [-0.33, 1.47, 37.42], [-2.82, 2.25, 37.42], [-7.22, 14.7, 35.19], [-11.69, 8.52, 35.19], [-0.33, 1.47, 32.96], [-2.82, 2.25, 32.95], [-7.21, 14.62, 30.63], [-11.72, 8.49, 30.7], [-0.21, 1.35, 28.4], [-2.71, 2.24, 28.25], [4.4, 6.28, 25.72], [-11.5, 8.32, 26.23], [-3.42, 4.01, 48.03], [-1.88, 5.9, 48.81], [-2.28, 7.04, 46.5], [-4.77, 7.82, 46.27], [-3.29, 3.61, 44.07], [-1.85, 5.79, 44.17], [-2.3, 7.04, 41.89], [-4.79, 7.82, 41.89], [-3.28, 3.56, 39.66], [-1.83, 5.73, 39.66], [-2.3, 7.04, 37.42], [-4.79, 7.82, 37.42], [-3.28, 3.56, 35.19], [-1.83, 5.73, 35.19], [-2.3, 7.04, 32.96], [-4.79, 7.82, 32.95], [-3.13, 3.39, 30.58], [-1.77, 5.63, 30.82], [-2.23, 7.37, 28.96], [-4.83, 7.63, 29.12], [-3.01, 4.01, 26.29], [-2.23, 6.46, 26.52], [-9.34, 8.19, 48.03], [-7.79, 10.08, 48.81], [-8.19, 11.22, 46.5], [1.14, 3.64, 46.27], [-9.21, 7.79, 44.07], [-7.76, 9.97, 44.17], [-8.21, 11.22, 41.89], [1.12, 3.64, 41.89], [-9.2, 7.74, 39.66], [-7.75, 9.91, 39.66], [-8.21, 11.22, 37.42], [1.12, 3.64, 37.42], [-9.2, 7.74, 35.19], [-7.75, 9.91, 35.19], [-8.21, 11.22, 32.96], [1.12, 3.64, 32.95], [-9.22, 7.75, 30.74], [-7.91, 10.03, 30.65], [-8.36, 11.36, 28.39], [0.95, 3.72, 28.31], [-8.71, 7.36, 26.32], [-7.72, 9.78, 26.4], [0.52, 5.4, 48.03], [2.06, 7.29, 48.81], [1.66, 8.43, 46.5], [-0.83, 9.22, 46.27], [0.65, 5.0, 44.07], [2.1, 7.18, 44.17], [1.64, 8.43, 41.89], [-0.85, 9.21, 41.89], [0.66, 4.95, 39.66], [2.11, 7.12, 39.66], [1.64, 8.43, 37.42], [-0.85, 9.21, 37.42], [0.66, 4.95, 35.19], [2.11, 7.12, 35.19], [1.64, 8.43, 32.96], [-0.85, 9.21, 32.95], [0.75, 4.92, 30.68], [2.14, 7.14, 30.66], [1.76, 8.35, 28.34], [-0.68, 9.38, 28.49], [0.14, 5.42, 26.47], [1.94, 7.27, 25.94], [-5.39, 9.58, 48.03], [-3.85, 11.47, 48.81], [-4.25, 12.61, 46.5], [-6.74, 13.4, 46.27], [-5.26, 9.18, 44.07], [-3.82, 11.36, 44.17], [-4.27, 12.61, 41.89], [-6.76, 13.39, 41.89], [-5.25, 9.13, 39.66], [-3.81, 11.3, 39.66], [-4.27, 12.61, 37.42], [-6.76, 13.39, 37.42], [-5.25, 9.13, 35.19], [-3.81, 11.3, 35.19], [-4.27, 12.61, 32.96], [-6.76, 13.39, 32.95], [-5.43, 9.36, 30.99], [-3.84, 11.39, 30.66], [-4.45, 12.63, 28.36], [-6.89, 13.5, 28.2], [-5.38, 9.28, 27.33], [-3.82, 11.06, 26.3]], "relaxed_positions_A": [[0.83, 4.13, 7.19], [-7.64, 8.57, 7.42], [-8.11, 10.65, 7.27], [-5.39, 14.08, 7.41], [1.49, 2.15, 7.59], [4.46, 6.32, 7.63], [2.37, 6.75, 7.43], [-3.62, 10.23, 7.78], [-1.2, 4.03, 7.77], [-9.64, 8.37, 7.81], [1.67, 5.17, 8.86], [5.08, 7.59, 9.14], [-6.75, 9.13, 9.2], [-7.91, 13.41, 9.17], [-7.57, 11.25, 9.28], [-1.66, 7.02, 9.19], [-5.45, 11.64, 9.44], [2.0, 3.0, 9.47], [-0.44, 5.22, 9.43], [-4.6, 9.59, 9.54], [-0.72, 8.26, 10.79], [4.23, 6.41, 10.92], [1.97, 6.21, 10.87], [-0.43, 2.23, 11.06], [-4.42, 12.55, 11.14], [-7.4, 8.36, 11.15], [-5.46, 14.49, 11.21], [-7.89, 10.52, 11.37], [-10.14, 10.32, 11.36], [-5.19, 8.43, 11.48], [-1.28, 7.18, 12.72], [-5.46, 11.49, 12.8], [-7.9, 13.77, 12.81], [-0.45, 5.08, 12.88], [1.67, 5.5, 12.96], [-4.24, 9.68, 12.96], [1.98, 3.36, 13.04], [0.83, 7.59, 13.12], [-10.99, 9.13, 13.13], [-7.59, 11.63, 13.2], [3.79, 8.36, 14.45], [-4.63, 12.68, 14.53], [-2.25, 6.5, 14.54], [-8.16, 10.13, 14.69], [4.43, 6.27, 14.77], [1.48, 2.09, 14.77], [-0.7, 2.41, 14.86], [2.25, 6.04, 15.01], [1.67, 8.22, 15.01], [-6.74, 12.55, 15.09], [-4.24, 9.27, 16.34], [2.12, 3.41, 16.42], [-0.83, 4.95, 16.43], [-10.85, 9.18, 16.5], [-1.67, 7.04, 16.58], [-7.59, 11.22, 16.58], [0.45, 7.46, 16.66], [4.94, 7.13, 16.74], [-6.36, 9.41, 16.75], [1.28, 5.36, 16.82], [-6.62, 12.45, 18.07], [1.28, 2.23, 18.15], [-3.93, 10.41, 18.16], [2.51, 6.41, 18.31], [-7.39, 8.36, 18.39], [-1.48, 4.18, 18.39], [-8.42, 10.31, 18.48], [-1.98, 6.31, 18.63], [-7.19, 14.49, 18.63], [0.7, 4.27, 18.71], [-7.2, 11.34, 19.95], [0.45, 7.3, 20.02], [-10.88, 9.61, 20.06], [-6.36, 9.26, 20.11], [-4.23, 9.65, 20.16], [1.68, 5.5, 20.19], [4.96, 7.54, 20.29], [-5.08, 11.78, 20.32], [-8.03, 13.3, 20.35], [-1.67, 7.44, 20.43], [0.79, 4.23, 21.72], [-7.58, 8.5, 21.77], [-8.19, 10.69, 21.72], [-5.11, 14.35, 21.97], [1.47, 2.16, 22.05], [-7.39, 14.59, 22.03], [2.29, 6.57, 22.05], [-3.65, 10.25, 22.16], [-1.29, 4.06, 22.43], [-9.73, 8.44, 22.33], [1.71, 5.07, 23.53], [5.07, 7.6, 23.52], [-6.65, 9.19, 23.5], [-7.9, 13.37, 23.8], [-7.61, 11.2, 23.75], [-1.73, 7.06, 23.72], [-5.52, 11.66, 23.59], [2.03, 3.02, 23.89], [-0.35, 5.37, 24.02], [-4.71, 9.63, 23.87], [-2.13, 12.49, 7.19], [1.23, 8.57, 7.42], [0.76, 10.65, 7.27], [-2.43, 5.72, 7.41], [-1.47, 10.51, 7.59], [-4.41, 6.32, 7.63], [-6.49, 6.75, 7.43], [-0.66, 1.87, 7.78], [-4.16, 12.39, 7.77], [-0.77, 8.37, 7.81], [-7.2, 5.17, 8.86], [-3.79, 7.59, 9.14], [2.12, 9.13, 9.2], [-4.96, 5.05, 9.17], [1.3, 11.25, 9.28], [-4.62, 15.38, 9.19], [-2.5, 3.28, 9.44], [-0.96, 11.36, 9.47], [-3.39, 13.58, 9.43], [-1.64, 1.23, 9.54], [-9.59, 8.26, 10.79], [-4.64, 6.41, 10.92], [-6.9, 6.21, 10.87], [-3.39, 10.59, 11.06], [-1.47, 4.19, 11.14], [1.47, 8.36, 11.15], [-2.51, 6.13, 11.21], [0.98, 10.52, 11.37], [-1.27, 10.32, 11.36], [3.67, 8.43, 11.48], [-4.24, 15.54, 12.72], [-2.51, 3.13, 12.8], [-4.94, 5.41, 12.81], [-3.4, 13.44, 12.88], [-7.19, 5.5, 12.96], [-1.28, 1.32, 12.96], [-0.97, 11.72, 13.04], [-8.04, 7.59, 13.12], [-2.12, 9.13, 13.13], [-4.63, 3.27, 13.2], [-5.08, 8.36, 14.45], [-1.67, 4.32, 14.53], [-5.21, 14.86, 14.54], [0.7, 10.13, 14.69], [-4.43, 6.27, 14.77], [-1.48, 10.45, 14.77], [-3.66, 10.77, 14.86], [-6.62, 6.04, 15.01], [-7.19, 8.22, 15.01], [-3.79, 4.18, 15.09], [-1.28, 0.91, 16.34], [-0.83, 11.77, 16.42], [-3.79, 13.31, 16.43], [-1.98, 9.18, 16.5], [-4.63, 15.4, 16.58], [1.28, 11.22, 16.58], [-8.42, 7.46, 16.66], [-3.93, 7.13, 16.74], [2.51, 9.41, 16.75], [-7.59, 5.36, 16.82], [-3.66, 4.09, 18.07], [-1.67, 10.59, 18.15], [-0.97, 2.05, 18.16], [-6.36, 6.41, 18.31], [1.48, 8.36, 18.39], [-4.43, 12.54, 18.39], [0.45, 10.31, 18.48], [-4.94, 14.68, 18.63], [-4.24, 6.13, 18.63], [-2.25, 12.63, 18.71], [-4.23, 3.02, 19.95], [-8.43, 7.31, 20.03], [-1.97, 9.57, 20.05], [2.52, 9.27, 20.08], [-1.29, 1.35, 20.23], [-7.18, 5.51, 20.22], [-3.89, 7.54, 20.25], [-2.11, 3.44, 20.43], [-5.08, 4.98, 20.32], [-10.55, 7.5, 20.4], [-2.1, 12.58, 21.87], [1.32, 8.48, 21.73], [0.65, 10.64, 21.68], [-2.23, 5.96, 21.99], [-1.48, 10.43, 22.03], [-4.45, 6.34, 22.05], [-6.61, 6.6, 22.09], [-0.72, 1.9, 22.33], [-4.28, 12.37, 22.14], [-0.8, 8.36, 22.39], [-7.06, 5.1, 23.61], [-3.72, 7.75, 23.56], [2.31, 9.26, 23.4], [-4.96, 4.79, 23.32], [1.27, 11.15, 23.66], [-4.64, 15.52, 23.67], [-2.47, 3.21, 24.18], [-0.89, 11.1, 24.02], [-2.9, 14.53, 24.41], [4.23, 9.48, 24.02], [-1.44, 11.0, 47.98], [-5.8, 4.53, 48.75], [-6.2, 5.67, 46.44], [-8.7, 6.45, 46.21], [-1.31, 10.6, 44.01], [-5.77, 4.42, 44.11], [-6.22, 5.67, 41.84], [-8.71, 6.45, 41.84], [-1.3, 10.55, 39.6], [-5.76, 4.36, 39.6], [-6.22, 5.67, 37.37], [-8.71, 6.45, 37.37], [-1.3, 10.55, 35.13], [-5.76, 4.36, 35.13], [-6.22, 5.67, 32.9], [-8.71, 6.45, 32.9], [-1.36, 10.54, 30.67], [-5.61, 4.18, 30.86], [-6.2, 5.42, 28.7], [-8.68, 6.27, 28.57], [-1.21, 10.86, 26.25], [-5.67, 4.68, 26.3], [4.48, 6.82, 47.98], [0.11, 0.35, 48.75], [-0.29, 1.49, 46.44], [-2.79, 2.27, 46.21], [-7.22, 14.78, 44.01], [0.14, 0.24, 44.11], [-0.31, 1.49, 41.84], [-2.8, 2.27, 41.84], [-7.21, 14.73, 39.6], [-11.67, 8.54, 39.6], [-0.31, 1.49, 37.37], [-2.8, 2.27, 37.37], [-7.21, 14.73, 35.13], [-11.67, 8.54, 35.13], [-0.31, 1.49, 32.9], [-2.8, 2.27, 32.9], [-7.18, 14.63, 30.55], [-11.72, 8.52, 30.64], [-0.2, 1.37, 28.33], [-2.71, 2.25, 28.15], [4.43, 6.32, 25.57], [-11.48, 8.36, 26.15], [-3.41, 4.03, 47.98], [-1.86, 5.92, 48.75], [-2.26, 7.06, 46.44], [-4.76, 7.85, 46.21], [-3.28, 3.63, 44.01], [-1.83, 5.81, 44.11], [-2.28, 7.06, 41.84], [-4.77, 7.85, 41.84], [-3.27, 3.58, 39.6], [-1.82, 5.76, 39.6], [-2.28, 7.06, 37.37], [-4.77, 7.85, 37.37], [-3.27, 3.58, 35.13], [-1.82, 5.76, 35.13], [-2.28, 7.06, 32.9], [-4.77, 7.85, 32.9], [-3.12, 3.39, 30.5], [-1.76, 5.64, 30.77], [-2.2, 7.37, 28.9], [-4.8, 7.65, 29.08], [-3.05, 4.06, 26.16], [-2.22, 6.49, 26.46], [-9.32, 8.21, 47.98], [-7.77, 10.1, 48.75], [-8.17, 11.24, 46.44], [1.16, 3.67, 46.21], [-9.19, 7.81, 44.01], [-7.74, 9.99, 44.11], [-8.19, 11.24, 41.84], [1.14, 3.67, 41.84], [-9.18, 7.76, 39.6], [-7.73, 9.94, 39.6], [-8.19, 11.24, 37.37], [1.14, 3.67, 37.37], [-9.18, 7.76, 35.13], [-7.73, 9.94, 35.13], [-8.19, 11.24, 32.9], [1.14, 3.67, 32.9], [-9.21, 7.77, 30.67], [-7.92, 10.05, 30.59], [-8.35, 11.39, 28.31], [0.96, 3.75, 28.24], [-8.76, 7.4, 26.24], [-7.7, 9.81, 26.34], [0.53, 5.43, 47.98], [2.08, 7.32, 48.75], [1.68, 8.45, 46.44], [-0.82, 9.24, 46.21], [0.66, 5.03, 44.01], [2.11, 7.2, 44.11], [1.66, 8.46, 41.84], [-0.83, 9.24, 41.84], [0.68, 4.97, 39.6], [2.12, 7.15, 39.6], [1.66, 8.46, 37.37], [-0.83, 9.24, 37.37], [0.68, 4.97, 35.13], [2.12, 7.15, 35.13], [1.66, 8.46, 32.9], [-0.83, 9.24, 32.9], [0.76, 4.94, 30.61], [2.16, 7.16, 30.61], [1.8, 8.34, 28.27], [-0.64, 9.4, 28.41], [0.12, 5.41, 26.34], [1.96, 7.25, 25.88], [-5.38, 9.61, 47.98], [-3.83, 11.5, 48.75], [-4.23, 12.63, 46.44], [-6.73, 13.42, 46.21], [-5.25, 9.21, 44.01], [-3.8, 11.38, 44.11], [-4.25, 12.64, 41.84], [-6.74, 13.42, 41.84], [-5.24, 9.15, 39.6], [-3.79, 11.33, 39.6], [-4.25, 12.64, 37.37], [-6.74, 13.42, 37.37], [-5.24, 9.15, 35.13], [-3.79, 11.33, 35.13], [-4.25, 12.64, 32.9], [-6.74, 13.42, 32.9], [-5.44, 9.39, 30.92], [-3.83, 11.4, 30.61], [-4.43, 12.62, 28.3], [-6.86, 13.53, 28.12], [-5.37, 9.28, 27.28], [-3.8, 11.05, 26.23]], "largest_force_eV_per_A": 0.058}, "notes_on_the_results": {"known_limit": "Where our DFT code holds a lanthanide's 4f shell in the core, it uses pslibrary's PAW files with an added f projector. That projector was set by agreement with VASP, so a repeat in VASP isn't wholly independent. Our DFT code often warns that a k-mesh, which is shifted off Γ, lacks the crystal's symmetry. For 107 bulk crystals with that warning, the HSE06 gaps were within 0.1 eV of VASP's. Its effect on the slabs is untested. "}, "run_times": ["structure search with the learned potential PET-MAD and D3 (332 atoms): 912 s on 16 vCPUs (Intel Xeon).", "r²SCAN+rVV10 potentials and edges of a bulk crystal in our DFT code (40 atoms): 13 s on 16 vCPUs (AMD EPYC).", "HSE06 band edges of a bulk crystal in our DFT code (40 atoms): 102 s on 60 vCPUs (AMD EPYC).", "r²SCAN+rVV10 potentials and edges of a bulk crystal in our DFT code (2 atoms): 6 s on 16 vCPUs (Intel Xeon).", "HSE06 band edges of a bulk crystal in our DFT code (2 atoms): 11 s on 16 vCPUs (Intel Xeon).", "r²SCAN+rVV10 relaxation of a slab in our DFT code, 4 runs (332 atoms): 6,249 to 14,408 s each on 60 vCPUs (Intel Xeon).", "r²SCAN+rVV10 single point of a slab in our DFT code, 2 runs (332 atoms): 2,577 to 5,253 s each on 60 vCPUs (Intel Xeon).", "r²SCAN+rVV10 relaxation of a slab in our DFT code, 2 runs (200 atoms): 1,384 to 2,186 s each on 16 vCPUs (AMD EPYC).", "r²SCAN+rVV10 single point of a slab in our DFT code, 2 runs (200 atoms): 422 to 634 s each on 16 vCPUs (AMD EPYC).", "r²SCAN+rVV10 relaxation of a slab in our DFT code (132 atoms): 226 s on 16 vCPUs (AMD EPYC).", "r²SCAN+rVV10 single point of a slab in our DFT code (132 atoms): 214 s on 16 vCPUs (AMD EPYC)."]}